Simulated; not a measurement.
{"reaction": "SiH(OCH3)3 + BH3 → SiH2(OCH3)2 + BH2OCH3", "what": "Exchange of ligands in the gas: CH3O on Si changes places with H on the B of BH3.", "about": "One reaction of two uncharged molecules in the gas. The first is a precursor for atomic layer or chemical vapour deposition, a fragment of one or the product of its earlier exchanges, and the other a co-reactant, etchant, by-product or radical that it may meet. Such reactions run where doses overlap, and are only analogues of those on a surface. The reaction was listed by rule, so the same pair may react faster in another way, and its molecules may never have been made. Each is taken as a monomer, though some, such as BH3 and many of Al's, dimerise. Formulas show which atoms are joined, and no multiple bonds.", "method": {"program": "PySCF 2.15.1, in Gaussian basis sets with density fitting. Elements beyond Kr have scalar-relativistic core potentials, and lighter ones no relativity.", "search": "The learned potential OrbMol-v2 searched each molecule's shapes, conformers and spins. It sought the path from random guesses with the bonds half made, and by drawing the free molecules together, and followed each saddle down on both sides. Isomers of one complex are taken to interconvert freely.", "structures": "The lowest few forms of each molecule and the lowest path's saddles were relaxed in ωB97X-D3(BJ), in def2-TZVP with def2-SVP on C and H. So were that path's intermediates, and the reactants' complex and the deepest one where the potential binds them by over 34 kJ/mol, in one whole spin. That functional also gave the harmonic vibrations (by finite differences), the dipoles, the Mayer bond orders and the Hirshfeld charges, whose free atoms are spherical, spin-restricted Hartree–Fock ones.", "energies": "Single points on those structures in def2-TZVPD, with no counterpoise correction. ωB97M-V is the main method, and each molecule has the spin that is lowest in it. Open shells are unrestricted, and so is a singlet saddle, pair's complex or molecule with a partly filled d shell, where ωB97X-D3(BJ) finds that lower. Those states were tested for stability only in that functional, from which the others start. The d⁰ molecules of Cr, Ru and Os were tested too, unless a doubt says otherwise, but are taken as open shells only where all four functionals prefer that by 8 kJ/mol or more, since exact exchange favours it. Other singlet molecules are restricted and untested. r²SCAN has no exact exchange, and usually puts barriers too low. Spin–orbit coupling is left out, but for the levels of free O, OH and halogen atoms, which are from separate first-order PBE0 runs in our DFT code.", "CCSD(T)": "On restricted Hartree–Fock orbitals with a frozen core, in def2-TZVPP, plus MP2's change on going to def2-QZVPP. It isn't extrapolated to a complete basis. Transition metals' outer s and p shells, and the d shells of Ga to Br and In to I, are correlated in these valence bases with no counterpoise correction, which overbinds their saddles and complexes (by up to 26 kJ/mol, or 39%, in a few tests in MP2).", "thermal_terms": "Ideal gases at 1 bar, of rigid rotors with unscaled harmonic vibrations, each in one conformer. The entropy of modes under about 100 cm⁻¹ is damped by Grimme's formula. All the methods share these terms.", "rates": "Transition-state theory from the free reactants over each saddle, with Eckart's tunnelling. That is in series with their meeting, as hard spheres 5 Å across, and with the products' parting, by detailed balance with such a meeting (or for a single product, with its falling apart at kT/h). They're forward rates, in the limit of high pressure, with any complex in a steady state. An error of 10 kJ/mol changes one eightfold at 300 °C. The shared entropies' error can be tenfold too, and isn't in the spread."}, "known_errors": ["Against measurements on small molecules, ωB97M-V missed three of our five marks. Its reaction enthalpies are off by 7 kJ/mol on average (8%) in 27 cases with no transition metal, which passed, and by 20 (24%) in 14 with one, which missed. Its 16 rates of abstraction are off threefold on average, which passed. Its 12 other rates are off twentyfold, and their changes between like cases by 106%, which missed. The worst are its only two of transition metals: Ti(NMe2)4 with NH3 is ten million times too slow, for no known reason, and Fe(CO)4 with H2, which changes spin, 20,000 times too fast. Its 20 activation energies are off by 7 kJ/mol (42%), which missed. In that order CCSD(T), which lacks that Ti case, is off by 6%, 16%, elevenfold, eightfold and 21%. Four more cases have no calculated rate. Nearly all the rates are of silanes and germanes, and none is of Mo, W, Ru, Rh or Ir, nor of an exchange between centres, a silylation, an addition to an oxo or a transfer of O.", "In 47 random cases with a rate, most of them small, a separate search from other random starts gave one over ten times higher in 1 (2%), by 300,000 times, and over ten times lower in 2.", "DFT refines only the potential's lowest saddle for a stage, unless that fails. "], "molecules": {"SiH(OCH3)3": {"spin": "singlet", "reacting_bonds": ["Si–O 1.63 Å, order 1.19"], "charges_e": ["Si +0.50"], "dipole_D": 1.43, "symmetry_number": 1}, "BH3": {"spin": "singlet", "reacting_bonds": ["B–H 1.20 Å, order 0.98"], "charges_e": ["B +0.18"], "dipole_D": 0.0, "symmetry_number": 6}, "SiH2(OCH3)2": {"spin": "singlet", "reacting_bonds": ["Si–H 1.48 Å, order 0.95"], "charges_e": ["Si +0.44"], "dipole_D": 1.22, "symmetry_number": 2}, "BH2OCH3": {"spin": "singlet", "reacting_bonds": ["B–O 1.34 Å, order 1.38"], "charges_e": ["B +0.19"], "dipole_D": 1.76, "symmetry_number": 1}}, "reaction_enthalpy_at_298_K_kJ_mol": {"ωB97M-V": -35.5, "PW6B95-D3(BJ)": -42.0, "PBE0-D3(BJ)": -42.1, "r²SCAN-D4": -37.5, "CCSD(T)": -33.2, "range": "8.9 kJ/mol, 23% of their mean size", "signs": "agree"}, "of_which_zero_point_kJ_mol": 7.7, "reaction_entropy_at_298_K_J_mol_K": 10.7, "ωB97M-V_reaction_free_energy_at_1_bar_kJ_mol": {"100 °C": -40.0, "200 °C": -41.8, "300 °C": -43.6, "400 °C": -45.4}, "paths": [{"whole_spin": "singlet", "tries": 232, "path": "The lowest found. A lower one may exist.", "stages": [{"imaginary_mode_cm-1": "132i", "enthalpy_over_the_free_reactants_at_298_K_kJ_mol": {"ωB97M-V": -5.6, "PW6B95-D3(BJ)": -17.8, "PBE0-D3(BJ)": -21.0, "r²SCAN-D4": -17.4, "CCSD(T)": 0.6, "range": "21.6 kJ/mol, 173% of their mean size", "signs": "too near zero to tell"}, "of_which_zero_point_kJ_mol": 18.4, "entropy_at_298_K_J_mol_K": -180.5, "parting": ["Si–O 2.24 Å, order 0.30", "B–H 1.40 Å, order 0.42"], "forming": ["Si–H 1.58 Å, order 0.54", "B–O 1.45 Å, order 0.88"], "other_bonds_between_the_two": ["Si–B 2.37 Å, order 0.22"], "charge_on_the_first_reactants_atoms_e": 0.12, "structure_Å": "C 0.00 0.00 0.00; H 0.14 -0.91 0.62; H 0.56 0.82 0.46; H 0.41 -0.20 -1.00; O -1.37 0.37 -0.07; Si -2.54 -0.66 -0.56; H -3.74 0.20 -0.53; O -4.13 -2.23 -0.56; C -5.41 -1.82 -0.10; H -5.95 -2.68 0.32; H -5.33 -1.04 0.68; H -5.97 -1.41 -0.95; O -1.97 -1.29 -1.93; C -2.55 -2.17 -2.88; H -2.61 -3.20 -2.48; H -3.56 -1.85 -3.16; H -1.91 -2.17 -3.77; B -3.19 -2.70 0.46; H -2.37 -3.47 0.04; H -2.42 -1.56 0.73; H -3.62 -2.86 1.57"}], "lowest_complexes_found": [{"what": "the reactants' complex", "enthalpy_over_the_free_reactants_at_298_K_kJ_mol": {"ωB97M-V": -76.5, "PW6B95-D3(BJ)": -79.8, "PBE0-D3(BJ)": -80.5, "r²SCAN-D4": -79.3, "range": "4.0 kJ/mol, 5% of their mean size", "signs": "agree"}, "entropy_at_298_K_J_mol_K": -160.0, "parting": ["Si–O 1.70 Å, order 0.89", "B–H 1.21 Å, order 0.94"], "forming": ["Si–H 2.71 Å, order 0.03", "B–O 1.64 Å, order 0.49"], "charge_on_the_first_reactants_atoms_e": 0.34}]}], "rates": {"°C": [100, 200, 300, 400], "log10_rate_constant_cm3_per_molecule_and_s": {"ωB97M-V": [-14.9, -14.8, -14.7, -14.6], "PW6B95-D3(BJ)": [-13.2, -13.5, -13.6, -13.6], "PBE0-D3(BJ)": [-12.8, -13.1, -13.3, -13.4], "r²SCAN-D4": [-13.3, -13.5, -13.6, -13.7], "CCSD(T)": [-15.8, -15.5, -15.3, -15.1], "range": [3.0, 2.4, 2.0, 1.7]}, "ωB97M-V_log10_chance_per_collision": [-5.7, -5.7, -5.6, -5.5], "ωB97M-V_limited_at_300_°C_by": "a saddle", "ωB97M-V_tunnelling_factor_at_the_highest_saddle": [1.0, 1.0, 1.0, 1.0]}, "doubts": ["Some of these results are doubtful; see the notes after them."], "notes_on_the_results": {"doubts": ["Its highest saddle lies below the free reactants in electronic energy, where transition-state theory overstates the rate. No barrier was sought on the way into the complex before it."]}, "run_times": ["search over shapes, conformers and spins, with the learned potential OrbMol-v2, 4 runs (4 to 17 atoms): 12 to 47 s each on 4 vCPUs (AMD EPYC).", "ωB97X-D3(BJ) relaxations and vibrations, and single points in four functionals, in PySCF, 2 runs (13 to 17 atoms): 249 to 657 s each on 8 vCPUs (Intel Xeon).", "ωB97X-D3(BJ) relaxations and vibrations, and single points in four functionals, in PySCF, 2 runs (4 to 8 atoms): 14 to 82 s each on 4 vCPUs (AMD EPYC).", "search for a reaction's path, with the learned potential OrbMol-v2, 2 runs (21 atoms): 792 to 1,305 s each on 16 vCPUs (AMD EPYC).", "ωB97X-D3(BJ) saddle search and vibrations, and single points in four functionals, in PySCF (21 atoms): 1,731 s on 8 vCPUs (Intel Xeon).", "ωB97X-D3(BJ) relaxation of a complex, its vibrations, and single points in four functionals, in PySCF (21 atoms): 1,639 s on 8 vCPUs (Intel Xeon).", "CCSD(T) in a triple-zeta basis, and MP2 in that and a quadruple-zeta one, in PySCF (21 atoms): 7,648 s on 32 vCPUs (Intel Xeon).", "CCSD(T) in a triple-zeta basis, and MP2 in that and a quadruple-zeta one, in PySCF (17 atoms): 2,056 s on 16 vCPUs (Intel Xeon).", "CCSD(T) in a triple-zeta basis, and MP2 in that and a quadruple-zeta one, in PySCF, 2 runs (4 to 8 atoms): 5 to 63 s each on 4 vCPUs (AMD EPYC).", "CCSD(T) in a triple-zeta basis, and MP2 in that and a quadruple-zeta one, in PySCF (13 atoms): 562 s on 8 vCPUs (AMD EPYC)."]}